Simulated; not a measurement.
{"formula": "Nb10Si6C", "space_group": "P-31m", "property": "Bader charges", "method": {"name": "r²SCAN, with Bader's analysis of the density", "program": "our DFT code", "known_error": "In our tests on over 100 crystals, our DFT code's and VASP's mean charges of an element differed by 0.01 e in the median, and by about 0.3 e at most, in perchlorates, where our DFT code's match a calculation with all the electrons."}, "notes": ["Sites are numbered by element in the order of the structure's list, and are given only where an element's atoms differ by 0.05 e or more.", "A Bader charge is not an oxidation state: in a salt it's usually smaller, and in an alloy it also counts how the atoms share the space.", "Our own script averages the atoms' charges, and gives any maximum of the density on a bond between two like atoms of a non-metal or metalloid to those atoms.", "Electrons between the atoms, as in an electride, count as an atom's unless the density has a maximum there."], "values": {"mean_charges_e": {"Nb": 0.95, "Si": -1.28, "C": -1.8}, "charges_of_unlike_sites_e": {"Nb1": 0.82, "Nb2": 0.74, "Nb3": 1.05}, "mean_basin_volumes_Å3": {"Nb": 14.3, "Si": 17.6, "C": 11.4}}, "structure": {"cell": {"a": 7.566, "c": 5.248}, "sites": [["Nb", "2c", "1/3", "2/3", 0], ["Nb", "2d", "1/3", "2/3", 0.5], ["Nb", "6k", 0.2415, 0, 0.2441], ["Si", "6k", 0.3998, 0, 0.7412], ["C", "1a", 0, 0, 0]], "relaxed_in": "r²SCAN", "starting_structure": "a guess, made by putting other elements into another crystal's structure, and relaxing or resizing it with learned potentials"}, "ground_state": {"method": "r²SCAN", "program": "our DFT code", "energy_above_hull_meV_per_atom": 0, "magnetic_order": "none"}, "run_times": {"this_property": ["Our DFT code, r²SCAN single point with Bader charges (17 atoms, 490 k-points): 15 s on 16 vCPUs (AMD EPYC)."]}}